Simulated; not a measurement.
{"formula": "La3Y13O24", "space_group": "P1", "property": "Raman spectrum", "method": {"name": "harmonic modes at Γ, from force constants, Born charges and Raman tensors by perturbation theory in r²SCAN, with Placzek's formula for a powder's areas at 532 nm and 300 K, off resonance", "program": "The DFT code, with our own scripts for the modes, their symmetries and their areas", "known_error": "In our tests on 40 insulators, half of 110 measured Raman lines were met within 1.4%, and nine in ten within 7%; the line of largest area was the one that is measured strongest in 8 of 10 crystals (whose spectra we took from memory), and no efficiency was set against a measured one."}, "notes": ["Strongest means of largest area. Widths aren't calculated, and a narrow line may stand taller.", "Only a few kinds of bond are examined in naming a mode's motion, so it may also stretch others.", "Stability away from Γ wasn't calculated.", "The remaining notes are on the crystal's structure and ground state.", "The gap in r²SCAN is typically 20 to 30% too narrow, by our tests."], "caution": "Some of these results are doubtful; see the notes after them.", "values": {"lines_allowed_by_symmetry": 117, "strongest_line_cm-1": 355, "strongest_line_percent_of_area": 13, "strongest_line_efficiency_1e-9_per_cm_per_sr": 34, "total_efficiency_1e-9_per_cm_per_sr": 270, "lines": [{"frequency_cm-1": 96, "symmetry": "A", "area_percent_of_strongest": 4, "kinetic_energy_and_motion": "La 67%, Y 26%"}, {"frequency_cm-1": 100, "symmetry": "A", "area_percent_of_strongest": 2, "kinetic_energy_and_motion": "La 60%, Y 33%"}, {"frequency_cm-1": 101, "symmetry": "A", "area_percent_of_strongest": 2, "kinetic_energy_and_motion": "La 53%, Y 39%"}, {"frequency_cm-1": 106, "symmetry": "A", "area_percent_of_strongest": 1, "kinetic_energy_and_motion": "Y 66%, La 27%"}, {"frequency_cm-1": 109, "symmetry": "A", "area_percent_of_strongest": 1, "kinetic_energy_and_motion": "La 57%, Y 37%"}, {"frequency_cm-1": 113, "symmetry": "A", "area_percent_of_strongest": 1, "kinetic_energy_and_motion": "Y 53%, La 40%"}, {"frequency_cm-1": 115, "symmetry": "A", "area_percent_of_strongest": 1, "kinetic_energy_and_motion": "Y 64%, La 28%"}, {"frequency_cm-1": 123, "symmetry": "A", "area_percent_of_strongest": 2, "kinetic_energy_and_motion": "Y 74%, La 17%"}, {"frequency_cm-1": 124, "symmetry": "A", "area_percent_of_strongest": 1, "kinetic_energy_and_motion": "Y 65%, La 26%"}, {"frequency_cm-1": 126, "symmetry": "A", "area_percent_of_strongest": "<1", "kinetic_energy_and_motion": "Y 74%, La 19%"}, {"frequency_cm-1": 128, "symmetry": "A", "area_percent_of_strongest": "<1", "kinetic_energy_and_motion": "Y 84%"}, {"frequency_cm-1": 130, "symmetry": "A", "area_percent_of_strongest": 1, "kinetic_energy_and_motion": "Y 87%"}, {"frequency_cm-1": 146, "symmetry": "A", "area_percent_of_strongest": 6, "kinetic_energy_and_motion": "Y 80%"}, {"frequency_cm-1": 147, "symmetry": "A", "area_percent_of_strongest": 11, "kinetic_energy_and_motion": "Y 80%"}, {"frequency_cm-1": 147, "symmetry": "A", "area_percent_of_strongest": 8, "kinetic_energy_and_motion": "Y 78%, La 16%"}, {"frequency_cm-1": 149, "symmetry": "A", "area_percent_of_strongest": 3, "kinetic_energy_and_motion": "Y 82%"}, {"frequency_cm-1": 154, "symmetry": "A", "area_percent_of_strongest": "<1", "kinetic_energy_and_motion": "Y 62%, La 33%"}, {"frequency_cm-1": 156, "symmetry": "A", "area_percent_of_strongest": "<1", "kinetic_energy_and_motion": "Y 77%, La 18%"}, {"frequency_cm-1": 157, "symmetry": "A", "area_percent_of_strongest": "<1", "kinetic_energy_and_motion": "Y 73%, La 21%"}, {"frequency_cm-1": 160, "symmetry": "A", "area_percent_of_strongest": 2, "kinetic_energy_and_motion": "Y 78%, La 16%"}, {"frequency_cm-1": 162, "symmetry": "A", "area_percent_of_strongest": "<1", "kinetic_energy_and_motion": "Y 79%, La 16%"}, {"frequency_cm-1": 165, "symmetry": "A", "area_percent_of_strongest": "<1", "kinetic_energy_and_motion": "Y 81%"}, {"frequency_cm-1": 169, "symmetry": "A", "area_percent_of_strongest": "<1", "kinetic_energy_and_motion": "Y 85%"}, {"frequency_cm-1": 172, "symmetry": "A", "area_percent_of_strongest": "<1", "kinetic_energy_and_motion": "Y 83%"}, {"frequency_cm-1": 174, "symmetry": "A", "area_percent_of_strongest": "<1", "kinetic_energy_and_motion": "Y 88%"}, {"frequency_cm-1": 180, "symmetry": "A", "area_percent_of_strongest": 1, "kinetic_energy_and_motion": "Y 69%, La 23%"}, {"frequency_cm-1": 184, "symmetry": "A", "area_percent_of_strongest": 1, "kinetic_energy_and_motion": "Y 88%"}, {"frequency_cm-1": 184, "symmetry": "A", "area_percent_of_strongest": 2, "kinetic_energy_and_motion": "Y 84%"}, {"frequency_cm-1": 189, "symmetry": "A", "area_percent_of_strongest": "<1", "kinetic_energy_and_motion": "Y 87%"}, {"frequency_cm-1": 190, "symmetry": "A", "area_percent_of_strongest": "<1", "kinetic_energy_and_motion": "Y 87%"}, {"frequency_cm-1": 208, "symmetry": "A", "area_percent_of_strongest": "<1", "kinetic_energy_and_motion": "Y 67%, La 20%"}, {"frequency_cm-1": 211, "symmetry": "A", "area_percent_of_strongest": "<1", "kinetic_energy_and_motion": "Y 67%, La 21%"}, {"frequency_cm-1": 215, "symmetry": "A", "area_percent_of_strongest": "<1", "kinetic_energy_and_motion": "Y 69%, La 19%"}, {"frequency_cm-1": 219, "symmetry": "A", "area_percent_of_strongest": "<1", "kinetic_energy_and_motion": "Y 74%"}, {"frequency_cm-1": 221, "symmetry": "A", "area_percent_of_strongest": "<1", "kinetic_energy_and_motion": "Y 75%, O 17%"}, {"frequency_cm-1": 223, "symmetry": "A", "area_percent_of_strongest": "<1", "kinetic_energy_and_motion": "Y 79%"}, {"frequency_cm-1": 224, "symmetry": "A", "area_percent_of_strongest": "<1", "kinetic_energy_and_motion": "Y 75%"}, {"frequency_cm-1": 227, "symmetry": "A", "area_percent_of_strongest": 1, "kinetic_energy_and_motion": "Y 83%"}, {"frequency_cm-1": 230, "symmetry": "A", "area_percent_of_strongest": "<1", "kinetic_energy_and_motion": "Y 81%, O 16%"}, {"frequency_cm-1": 230, "symmetry": "A", "area_percent_of_strongest": "<1", "kinetic_energy_and_motion": "Y 82%"}, {"frequency_cm-1": 232, "symmetry": "A", "area_percent_of_strongest": "<1", "kinetic_energy_and_motion": "Y 82%, O 15%"}, {"frequency_cm-1": 238, "symmetry": "A", "area_percent_of_strongest": "<1", "kinetic_energy_and_motion": "Y 87%"}, {"frequency_cm-1": 269, "symmetry": "A", "area_percent_of_strongest": "<1", "kinetic_energy_and_motion": "O 85%; stretches Y–O"}, {"frequency_cm-1": 274, "symmetry": "A", "area_percent_of_strongest": 1, "kinetic_energy_and_motion": "O 75%, Y 20%; stretches Y–O"}, {"frequency_cm-1": 277, "symmetry": "A", "area_percent_of_strongest": 1, "kinetic_energy_and_motion": "O 64%, Y 31%"}, {"frequency_cm-1": 277, "symmetry": "A", "area_percent_of_strongest": "<1", "kinetic_energy_and_motion": "Y 65%, O 25%"}, {"frequency_cm-1": 284, "symmetry": "A", "area_percent_of_strongest": "<1", "kinetic_energy_and_motion": "Y 70%, O 22%"}, {"frequency_cm-1": 284, "symmetry": "A", "area_percent_of_strongest": "<1", "kinetic_energy_and_motion": "Y 72%, O 23%"}, {"frequency_cm-1": 291, "symmetry": "A", "area_percent_of_strongest": 1, "kinetic_energy_and_motion": "O 84%, Y 16%; stretches Y–O"}, {"frequency_cm-1": 295, "symmetry": "A", "area_percent_of_strongest": 1, "kinetic_energy_and_motion": "O 82%, Y 16%"}, {"frequency_cm-1": 295, "symmetry": "A", "area_percent_of_strongest": 2, "kinetic_energy_and_motion": "O 86%; stretches Y–O"}, {"frequency_cm-1": 297, "symmetry": "A", "area_percent_of_strongest": 3, "kinetic_energy_and_motion": "O 86%; stretches Y–O"}, {"frequency_cm-1": 299, "symmetry": "A", "area_percent_of_strongest": 2, "kinetic_energy_and_motion": "O 84%"}, {"frequency_cm-1": 301, "symmetry": "A", "area_percent_of_strongest": 6, "kinetic_energy_and_motion": "O 91%"}, {"frequency_cm-1": 302, "symmetry": "A", "area_percent_of_strongest": 7, "kinetic_energy_and_motion": "O 93%; stretches La–O and Y–O"}, {"frequency_cm-1": 303, "symmetry": "A", "area_percent_of_strongest": 3, "kinetic_energy_and_motion": "O 91%; stretches Y–O"}, {"frequency_cm-1": 305, "symmetry": "A", "area_percent_of_strongest": 3, "kinetic_energy_and_motion": "O 93%"}, {"frequency_cm-1": 306, "symmetry": "A", "area_percent_of_strongest": 3, "kinetic_energy_and_motion": "O 88%"}, {"frequency_cm-1": 308, "symmetry": "A", "area_percent_of_strongest": 8, "kinetic_energy_and_motion": "O 92%; stretches Y–O"}, {"frequency_cm-1": 310, "symmetry": "A", "area_percent_of_strongest": 4, "kinetic_energy_and_motion": "O 92%; stretches Y–O"}, {"frequency_cm-1": 311, "symmetry": "A", "area_percent_of_strongest": 6, "kinetic_energy_and_motion": "O 91%; stretches Y–O"}, {"frequency_cm-1": 314, "symmetry": "A", "area_percent_of_strongest": 7, "kinetic_energy_and_motion": "O 93%"}, {"frequency_cm-1": 316, "symmetry": "A", "area_percent_of_strongest": 11, "kinetic_energy_and_motion": "O 90%; stretches Y–O"}, {"frequency_cm-1": 322, "symmetry": "A", "area_percent_of_strongest": 11, "kinetic_energy_and_motion": "O 95%"}, {"frequency_cm-1": 324, "symmetry": "A", "area_percent_of_strongest": 6, "kinetic_energy_and_motion": "O 92%; stretches Y–O"}, {"frequency_cm-1": 328, "symmetry": "A", "area_percent_of_strongest": 8, "kinetic_energy_and_motion": "O 94%; stretches Y–O"}, {"frequency_cm-1": 330, "symmetry": "A", "area_percent_of_strongest": 8, "kinetic_energy_and_motion": "O 91%; stretches Y–O"}, {"frequency_cm-1": 331, "symmetry": "A", "area_percent_of_strongest": 10, "kinetic_energy_and_motion": "O 93%; stretches Y–O"}, {"frequency_cm-1": 334, "symmetry": "A", "area_percent_of_strongest": 6, "kinetic_energy_and_motion": "O 92%; stretches Y–O"}, {"frequency_cm-1": 337, "symmetry": "A", "area_percent_of_strongest": 5, "kinetic_energy_and_motion": "O 95%; stretches Y–O"}, {"frequency_cm-1": 338, "symmetry": "A", "area_percent_of_strongest": 3, "kinetic_energy_and_motion": "O 94%; stretches Y–O"}, {"frequency_cm-1": 338, "symmetry": "A", "area_percent_of_strongest": 4, "kinetic_energy_and_motion": "O 92%; stretches Y–O"}, {"frequency_cm-1": 339, "symmetry": "A", "area_percent_of_strongest": 5, "kinetic_energy_and_motion": "O 92%; stretches Y–O"}, {"frequency_cm-1": 343, "symmetry": "A", "area_percent_of_strongest": 8, "kinetic_energy_and_motion": "O 90%; stretches Y–O"}, {"frequency_cm-1": 345, "symmetry": "A", "area_percent_of_strongest": 7, "kinetic_energy_and_motion": "O 91%; stretches Y–O"}, {"frequency_cm-1": 354, "symmetry": "A", "area_percent_of_strongest": 88, "kinetic_energy_and_motion": "O 91%; stretches Y–O"}, {"frequency_cm-1": 355, "symmetry": "A", "area_percent_of_strongest": 100, "kinetic_energy_and_motion": "O 92%; stretches Y–O"}, {"frequency_cm-1": 359, "symmetry": "A", "area_percent_of_strongest": 54, "kinetic_energy_and_motion": "O 93%; stretches Y–O"}, {"frequency_cm-1": 360, "symmetry": "A", "area_percent_of_strongest": 48, "kinetic_energy_and_motion": "O 94%; stretches Y–O"}, {"frequency_cm-1": 367, "symmetry": "A", "area_percent_of_strongest": 93, "kinetic_energy_and_motion": "O 93%; stretches Y–O"}, {"frequency_cm-1": 369, "symmetry": "A", "area_percent_of_strongest": 24, "kinetic_energy_and_motion": "O 94%; stretches Y–O"}, {"frequency_cm-1": 371, "symmetry": "A", "area_percent_of_strongest": 21, "kinetic_energy_and_motion": "O 94%; stretches Y–O"}, {"frequency_cm-1": 376, "symmetry": "A", "area_percent_of_strongest": 7, "kinetic_energy_and_motion": "O 94%; stretches Y–O"}, {"frequency_cm-1": 379, "symmetry": "A", "area_percent_of_strongest": 4, "kinetic_energy_and_motion": "O 93%; stretches Y–O"}, {"frequency_cm-1": 382, "symmetry": "A", "area_percent_of_strongest": 14, "kinetic_energy_and_motion": "O 93%; stretches Y–O"}, {"frequency_cm-1": 386, "symmetry": "A", "area_percent_of_strongest": 2, "kinetic_energy_and_motion": "O 96%; stretches Y–O"}, {"frequency_cm-1": 396, "symmetry": "A", "area_percent_of_strongest": 1, "kinetic_energy_and_motion": "O 97%; stretches Y–O"}, {"frequency_cm-1": 398, "symmetry": "A", "area_percent_of_strongest": 5, "kinetic_energy_and_motion": "O 97%; stretches Y–O"}, {"frequency_cm-1": 404, "symmetry": "A", "area_percent_of_strongest": 4, "kinetic_energy_and_motion": "O 97%; stretches Y–O"}, {"frequency_cm-1": 412, "symmetry": "A", "area_percent_of_strongest": 3, "kinetic_energy_and_motion": "O 97%; stretches Y–O"}, {"frequency_cm-1": 414, "symmetry": "A", "area_percent_of_strongest": 3, "kinetic_energy_and_motion": "O 96%; stretches Y–O"}, {"frequency_cm-1": 418, "symmetry": "A", "area_percent_of_strongest": 3, "kinetic_energy_and_motion": "O 96%; stretches Y–O"}, {"frequency_cm-1": 420, "symmetry": "A", "area_percent_of_strongest": 6, "kinetic_energy_and_motion": "O 97%; stretches Y–O"}, {"frequency_cm-1": 425, "symmetry": "A", "area_percent_of_strongest": 3, "kinetic_energy_and_motion": "O 98%; stretches Y–O"}, {"frequency_cm-1": 428, "symmetry": "A", "area_percent_of_strongest": 2, "kinetic_energy_and_motion": "O 98%; stretches Y–O"}, {"frequency_cm-1": 435, "symmetry": "A", "area_percent_of_strongest": 2, "kinetic_energy_and_motion": "O 98%; stretches Y–O"}, {"frequency_cm-1": 438, "symmetry": "A", "area_percent_of_strongest": 6, "kinetic_energy_and_motion": "O 98%; stretches Y–O"}, {"frequency_cm-1": 440, "symmetry": "A", "area_percent_of_strongest": 6, "kinetic_energy_and_motion": "O 98%; stretches Y–O"}, {"frequency_cm-1": 448, "symmetry": "A", "area_percent_of_strongest": 8, "kinetic_energy_and_motion": "O 99%; stretches Y–O"}, {"frequency_cm-1": 457, "symmetry": "A", "area_percent_of_strongest": 2, "kinetic_energy_and_motion": "O 99%; stretches Y–O"}, {"frequency_cm-1": 458, "symmetry": "A", "area_percent_of_strongest": 3, "kinetic_energy_and_motion": "O 99%; stretches Y–O"}, {"frequency_cm-1": 466, "symmetry": "A", "area_percent_of_strongest": 1, "kinetic_energy_and_motion": "O 99%; stretches Y–O"}, {"frequency_cm-1": 501, "symmetry": "A", "area_percent_of_strongest": "<1", "kinetic_energy_and_motion": "O 94%"}, {"frequency_cm-1": 512, "symmetry": "A", "area_percent_of_strongest": "<1", "kinetic_energy_and_motion": "O 94%; stretches Y–O"}, {"frequency_cm-1": 516, "symmetry": "A", "area_percent_of_strongest": 1, "kinetic_energy_and_motion": "O 95%; stretches Y–O"}, {"frequency_cm-1": 518, "symmetry": "A", "area_percent_of_strongest": 1, "kinetic_energy_and_motion": "O 95%; stretches Y–O"}, {"frequency_cm-1": 541, "symmetry": "A", "area_percent_of_strongest": "<1", "kinetic_energy_and_motion": "O 94%; stretches Y–O"}, {"frequency_cm-1": 543, "symmetry": "A", "area_percent_of_strongest": 1, "kinetic_energy_and_motion": "O 94%; stretches Y–O"}, {"frequency_cm-1": 544, "symmetry": "A", "area_percent_of_strongest": "<1", "kinetic_energy_and_motion": "O 94%; stretches Y–O"}, {"frequency_cm-1": 549, "symmetry": "A", "area_percent_of_strongest": "<1", "kinetic_energy_and_motion": "O 100%; stretches Y–O"}, {"frequency_cm-1": 552, "symmetry": "A", "area_percent_of_strongest": 1, "kinetic_energy_and_motion": "O 99%; stretches Y–O"}, {"frequency_cm-1": 555, "symmetry": "A", "area_percent_of_strongest": 1, "kinetic_energy_and_motion": "O 99%; stretches Y–O"}, {"frequency_cm-1": 571, "symmetry": "A", "area_percent_of_strongest": 1, "kinetic_energy_and_motion": "O 95%; stretches Y–O"}, {"frequency_cm-1": 572, "symmetry": "A", "area_percent_of_strongest": 2, "kinetic_energy_and_motion": "O 96%; stretches Y–O"}, {"frequency_cm-1": 575, "symmetry": "A", "area_percent_of_strongest": 9, "kinetic_energy_and_motion": "O 96%; stretches Y–O"}, {"frequency_cm-1": 578, "symmetry": "A", "area_percent_of_strongest": 10, "kinetic_energy_and_motion": "O 96%; stretches Y–O"}, {"frequency_cm-1": 580, "symmetry": "A", "area_percent_of_strongest": 11, "kinetic_energy_and_motion": "O 96%; stretches Y–O"}], "optical_modes_by_where_symmetry_allows_them": {"Raman and infrared": "117A"}, "mean_electronic_permittivity": 3.82}, "structure": {"cell": {"a": 9.263, "b": 9.329, "c": 9.332, "alpha": 109.59, "beta": 109.28, "gamma": 109.35}, "sites": [["La", "1a", 0, 0, 0], ["La", "1a", 0.0277, 0.2178, 0.7434], ["La", "1a", 0.8031, 0.5248, 0.7754], ["Y", "1a", 0.0298, 0.7141, 0.2499], ["Y", "1a", 0.0654, 0.5035, 0.5595], ["Y", "1a", 0.251, 0.4723, 0.2846], ["Y", "1a", 0.2784, 0.2477, 0.5244], ["Y", "1a", 0.2828, 0.7508, 0.0289], ["Y", "1a", 0.315, 0.0319, 0.7738], ["Y", "1a", 0.4907, 0.9922, 0.4887], ["Y", "1a", 0.5254, 0.7843, 0.8089], ["Y", "1a", 0.5292, 0.2795, 0.3062], ["Y", "1a", 0.5603, 0.4986, 0.061], ["Y", "1a", 0.7414, 0.9621, 0.2731], ["Y", "1a", 0.7752, 0.7443, 0.5192], ["Y", "1a", 0.777, 0.2506, 0.036], ["O", "1a", 0.0053, 0.2168, 0.4729], ["O", "1a", 0.0113, 0.491, 0.3025], ["O", "1a", 0.0199, 0.2714, 0.0092], ["O", "1a", 0.0481, 0.9669, 0.7537], ["O", "1a", 0.0521, 0.4916, 0.7968], ["O", "1a", 0.0568, 0.7879, 0.05], ["O", "1a", 0.2348, 0.9761, 0.4935], ["O", "1a", 0.2585, 0.221, 0.2672], ["O", "1a", 0.2725, 0.7852, 0.7898], ["O", "1a", 0.2908, 0.716, 0.2663], ["O", "1a", 0.3218, 0.2912, 0.7936], ["O", "1a", 0.3216, 0.5208, 0.5624], ["O", "1a", 0.5067, 0.7047, 0.0151], ["O", "1a", 0.5075, 0.5187, 0.2849], ["O", "1a", 0.5156, 0.0172, 0.2525], ["O", "1a", 0.5337, 0.2354, 0.0565], ["O", "1a", 0.5392, 0.2655, 0.5557], ["O", "1a", 0.5539, 0.0152, 0.757], ["O", "1a", 0.7268, 0.7386, 0.744], ["O", "1a", 0.7357, 0.9749, 0.5239], ["O", "1a", 0.7688, 0.4758, 0.9984], ["O", "1a", 0.7748, 0.0185, 0.0664], ["O", "1a", 0.8069, 0.5049, 0.5045], ["O", "1a", 0.8188, 0.7588, 0.2952]], "relaxed_in": "r²SCAN", "starting_structure": "a guess, made by putting other elements into another crystal's structure, and relaxing or resizing it with learned potentials"}, "ground_state": {"method": "r²SCAN", "program": "dft", "energy_above_hull_meV_per_atom": 16, "magnetic_order": "none"}, "notes_on_the_results": {"notes": ["The line at 367 cm⁻¹ is 93% as strong as the strongest, so a small error could make them change places.", "A spectrum might not resolve the strongest and the line at 354.0 cm⁻¹. As one line, they would have an efficiency of 64.2 × 10⁻⁹ per cm and steradian, but only vibrations that symmetry makes equal count as one line here.", "In the vibration at 355 cm⁻¹, with the largest move of an atom taken as 0.1 Å, the first-order changes of length include −0.07 to +0.08 Å for Y–O (2.24 to 2.37 Å long, and changing most at 2.26) and −0.05 to +0.05 Å for La–O (2.34 to 2.48 Å long, and changing most at 2.48).", "Polar modes are given at their transverse frequencies, with only the Raman area that is scattered within about 15 cm⁻¹ of those. Their longitudinal and oblique waves scatter at other frequencies, up to 605 cm⁻¹, and are left out of the lines, the total and the shares."]}, "run_times": {"this_property": ["r²SCAN DFPT Γ-point phonons, permittivity and Born charges with their ground state (40 atoms, 3×3×3 k-mesh, further k-points of its own for the field's response): 16 min on 16 vCPUs (Intel Xeon).", "r²SCAN DFPT Raman tensors and χ⁽²⁾ with their ground state (40 atoms, 2×2×2 k-mesh, further k-points of its own for the field's response): 8.6 min on 16 vCPUs (Intel Xeon).", "Together these used 6.4 vCPU-hours."]}}